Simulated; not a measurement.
{"series": "Pairs of a vacancy of O with a defect on a site of Ga in crystalline InGaZnO4 with Ga and Zn ordered, at the charge +1", "what_changes": "the partner", "about": "These values are gathered from the members' own records, and the series may have further members that aren't given here. A pair of members is compared in the methods that have both. The methods disagree on it if two put it in opposite orders, each by more than any stated margin, and it's otherwise too close to tell if one is within that margin. Signs are counted likewise. A percentage is null where the mean size is within the margin. Agreement between methods doesn't show that they're right.", "quantities": [{"quantity": "the relaxation volume with the Fermi level tied to the conduction band's edge, in Å³", "methods_and_checks": ["Plane-wave PAW DFT, from supercells' stresses, with each method on its own lattice. Against measurements, and as a share of their mean size, HSE06 missed the volumes of 12 dopants in Si, Ge, GaAs and diamond by 20% on average, the pressure shifts of 16 levels in Si, Ge, GaAs and InP by 19%, and the traceless dipoles of 6 defects in Si and diamond by 26%, with every clear sign right. Most of those levels' shifts are largely the band's own. No other host was checked, and so no oxide or nitride."], "members": [{"member": "Si on a site of Ga", "HSE06": -3.7, "DD-r²SCAN": -3.9, "r²SCAN": -4.9}, {"member": "Sn on a site of Ga", "HSE06": 8.4, "DD-r²SCAN": 7.9, "r²SCAN": 7.6}, {"member": "Zn on a site of Ga", "HSE06": 8.2, "DD-r²SCAN": 8.0, "r²SCAN": 7.7}], "agreement": {"margin": 0.7, "all methods": {"on_each_member's_sign": {"agree": 3, "disagree": 0}, "on_each_pair's_order": {"agree": 2, "disagree": 0, "too_close_to_tell": 1}}, "DD-r²SCAN against HSE06": {"on_each_member's_sign": {"agree": 3, "disagree": 0}, "on_each_pair's_order": {"agree": 2, "disagree": 0, "too_close_to_tell": 1}, "mean_difference": -0.3, "mean_absolute_difference_as_percent_of_the_mean_size": 4.4, "mean_absolute_difference_in_changes_between_members_as_percent_of_their_mean_size": 2.5}, "r²SCAN against HSE06": {"on_each_member's_sign": {"agree": 3, "disagree": 0}, "on_each_pair's_order": {"agree": 2, "disagree": 0, "too_close_to_tell": 1}, "mean_difference": -0.833, "mean_absolute_difference_as_percent_of_the_mean_size": 12.3, "mean_absolute_difference_in_changes_between_members_as_percent_of_their_mean_size": 5.8}}}]}